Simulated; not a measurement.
{"series": "The wires of Al (fcc) along [100]", "what_changes": "the diameter, and with it the cross-section's shape and any surplus element", "about": "These values are gathered from the members' own records, and the series may have further members that aren't given here. A pair of members is compared in the methods that have both. The methods disagree on it if two put it in opposite orders, each by more than any stated margin, and it's otherwise too close to tell if one is within that margin. Signs are counted likewise. A percentage is null where the mean size is within the margin. Agreement between methods doesn't show that they're right.", "quantities": [{"quantity": "the ballistic conductance per area along [100], in 1/(fΩ m²)", "methods_and_checks": ["Plane-wave DFT in VASP, for perfect, free-standing cuts through the crystal, relaxed in r²SCAN in their shortest repeat, and scaled to each other method's lattice. Sizes are nominal. The ballistic conductance counts the open channels at 300 K, and isn't a resistivity. It hasn't been checked against measurements."], "members": [{"member": "0.45 nm, of Al4", "note": "It has moments in r²SCAN, unlike the bulk in these runs. r²SCAN tends to overestimate a metal's moments, so they may be too large or spurious. Only r²SCAN's values are of a state with spin, as the other methods' final runs have none, which is part of their spread. In r²SCAN two starts ended in different states of the spins, and this is the lowest that we found. In r²SCAN it has a gap, so only thermal carriers conduct, and their number is very unsure, as these functionals usually underestimate gaps. The work function is then counted from within that gap.", "r²SCAN": 0.049, "PBEsol": 1.91, "RPBE": 1.87}, {"member": "0.55 nm, of Al6", "note": "An atom moved by 0.7 Å from the ideal cut, so this has partly rebuilt itself, and may no longer have the named faces or the crystal's packing.", "r²SCAN": 1.62, "PBEsol": 1.61, "RPBE": 1.58}, {"member": "0.87 nm, of Al15", "r²SCAN": 1.12, "PBEsol": 1.03, "RPBE": 0.968}, {"member": "1.03 nm, of Al21", "r²SCAN": 1.45, "PBEsol": 1.45, "RPBE": 1.43}, {"member": "1.27 nm, of Al32", "r²SCAN": 1.26, "PBEsol": 1.3, "RPBE": 1.31}, {"member": "1.51 nm, of Al45", "r²SCAN": 1.1, "PBEsol": 1.11, "RPBE": 1.05}, {"member": "2.11 nm, of Al88", "r²SCAN": 1.11, "PBEsol": 1.1, "RPBE": 1.06}, {"member": "2.35 nm, of Al109", "r²SCAN": 1.01, "PBEsol": 1.06, "RPBE": 1.03}], "agreement": {"margin": 0.04, "all methods": {"on_each_member's_sign": {"agree": 8, "disagree": 0}, "on_each_pair's_order": {"agree": 15, "disagree": 8, "too_close_to_tell": 5}}, "PBEsol against r²SCAN": {"on_each_member's_sign": {"agree": 8, "disagree": 0}, "on_each_pair's_order": {"agree": 16, "disagree": 7, "too_close_to_tell": 5}, "mean_difference": 0.231, "mean_absolute_difference_as_percent_of_the_mean_size": 23.8, "mean_absolute_difference_in_changes_between_members_as_percent_of_their_mean_size": 103.1}, "RPBE against r²SCAN": {"on_each_member's_sign": {"agree": 8, "disagree": 0}, "on_each_pair's_order": {"agree": 15, "disagree": 8, "too_close_to_tell": 5}, "mean_difference": 0.197, "mean_absolute_difference_as_percent_of_the_mean_size": 25.3, "mean_absolute_difference_in_changes_between_members_as_percent_of_their_mean_size": 106.2}}}, {"quantity": "the excess energy over the bulk and any surplus element, for the nominal surface, in J/m²", "methods_and_checks": ["Plane-wave DFT in VASP, for perfect, free-standing cuts through the crystal, relaxed in r²SCAN in their shortest repeat, and scaled to each other method's lattice. Sizes are nominal. The ballistic conductance counts the open channels at 300 K, and isn't a resistivity. It hasn't been checked against measurements."], "members": [{"member": "0.45 nm, of Al4", "note": "It has moments in r²SCAN, unlike the bulk in these runs. r²SCAN tends to overestimate a metal's moments, so they may be too large or spurious. Only r²SCAN's values are of a state with spin, as the other methods' final runs have none, which is part of their spread. In r²SCAN two starts ended in different states of the spins, and this is the lowest that we found. In r²SCAN it has a gap, so only thermal carriers conduct, and their number is very unsure, as these functionals usually underestimate gaps. The work function is then counted from within that gap.", "r²SCAN": 1.54, "PBEsol": 1.54, "RPBE": 1.25}, {"member": "0.55 nm, of Al6", "note": "An atom moved by 0.7 Å from the ideal cut, so this has partly rebuilt itself, and may no longer have the named faces or the crystal's packing.", "r²SCAN": 1.27, "PBEsol": 1.28, "RPBE": 1.0}, {"member": "0.87 nm, of Al15", "r²SCAN": 1.27, "PBEsol": 1.27, "RPBE": 1.0}, {"member": "1.03 nm, of Al21", "r²SCAN": 1.26, "PBEsol": 1.28, "RPBE": 1.02}, {"member": "1.27 nm, of Al32", "r²SCAN": 1.21, "PBEsol": 1.23, "RPBE": 0.97}, {"member": "1.51 nm, of Al45", "r²SCAN": 1.19, "PBEsol": 1.2, "RPBE": 0.94}, {"member": "2.11 nm, of Al88", "r²SCAN": 1.17, "PBEsol": 1.19, "RPBE": 0.93}, {"member": "2.35 nm, of Al109", "r²SCAN": 1.18, "PBEsol": 1.19, "RPBE": 0.94}], "agreement": {"margin": 0.03, "all methods": {"on_each_member's_sign": {"agree": 8, "disagree": 0}, "on_each_pair's_order": {"agree": 18, "disagree": 0, "too_close_to_tell": 10}}, "PBEsol against r²SCAN": {"on_each_member's_sign": {"agree": 8, "disagree": 0}, "on_each_pair's_order": {"agree": 20, "disagree": 0, "too_close_to_tell": 8}, "mean_difference": 0.0113, "mean_absolute_difference_as_percent_of_the_mean_size": 0.9, "mean_absolute_difference_in_changes_between_members_as_percent_of_their_mean_size": 8.1}, "RPBE against r²SCAN": {"on_each_member's_sign": {"agree": 8, "disagree": 0}, "on_each_pair's_order": {"agree": 18, "disagree": 0, "too_close_to_tell": 10}, "mean_difference": -0.255, "mean_absolute_difference_as_percent_of_the_mean_size": 20.2, "mean_absolute_difference_in_changes_between_members_as_percent_of_their_mean_size": 18.0}}}]}